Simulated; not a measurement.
{"material": "I4/mmm SrO₂(001) on R-3 CaPdF₆(11-20)", "family": "junctions of semiconductors and insulators", "design": {"substrate": "CaPdF6", "film": "SrO2", "fit": 1}, "method": "One abrupt interface between two stoichiometric slabs in vacuum, at 0 K, with the film strained to the substrate. Indices are on the axes of each space group's standard setting. Each crystal was relaxed beforehand in r²SCAN+rVV10 in VASP. The learned potential PET-MAD ranked its faces and endings, and with D3 chose the arrangement, and but for magnetic metals and some other magnets set the film's thinning and inner displacements and each slab's far face, which DFT holds as they are. r²SCAN+rVV10 in our DFT code (PAW, 480 eV, dipole correction) relaxed up to 6 Å on each side of the interface, and the same atoms of each slab alone, for up to three pairs of endings. The values are those of the pair with the highest work of separation less the cost of its two cuts, which is the potential's less what the bare slabs gain in DFT. Band edges are those of the unstrained bulk crystals in HSE06, plus any spin–orbit shift from r²SCAN in VASP, lined up by the atoms' potentials in each slab's middle, and followed to the interface along any field there.", "check_against_measurements": {"summary": "The valence offsets were compared with published measurements on 103 pairs, whatever face was measured, and the conduction offsets on 40, many of them derived from measured gaps. They were 0.91 and 0.93 eV off (root mean square). Half of the valence offsets were within 0.38 eV, but 19 missed by over 1 eV, and the worst by 3.9 eV. Sorted afterwards, those with a face that is said to be made neutral by a partly filled plane, or with a warning of a field, did no better than predicting no change, and those with a gap of over 6 eV were about 1.2 eV off. The work and the dipole are unchecked. About a fifth of the library was added after this comparison: most of its magnets, ordered alloys and semimetals, every crystal of over 24 atoms, and those with Pr, Nd or a noble gas.", "properties": {"valence offset": {"bar": "missed, with a mean error in a change of 0.92 eV, against a bar of 0.35 and 1.76 for predicting no change", "least_change_taken_as_resolved": "0.95 eV"}, "conduction offset": {"bar": "missed, with a mean error in a change of 0.70 eV, against a bar of 0.35 and 1.42 for predicting no change", "least_change_taken_as_resolved": "0.95 eV"}}}, "known_limit": "Our DFT code often warns that a k-mesh, which is shifted off Γ, lacks the crystal's symmetry. For 107 bulk crystals with that warning, the HSE06 gaps were within 0.1 eV of VASP's. Its effect on the slabs is untested.", "warnings": ["Nothing tests how far the two crystals would react in time, or whether this interface could be grown. Other faces, endings or oxygen contents can give very different values."], "caution": "Some of these results are doubtful; see the notes after them.", "substrate": {"formula": "CaPdF6", "space_group": "R-3", "lattice_lengths_A": [5.058, 5.058, 14.7], "face": "(11-20)", "cells_in_the_ending": 1, "outer_planes_before_relaxing": "F, F₂ at 0.8 Å, CaPd at 1.5 Å, F₃ at 2.4 Å (the cut goes through a plane of F₃, and leaves it partly filled, with F)", "on_the_relaxed_bare_face": "each element's outermost atom lies at a depth of 0.0 Å for F, 1.5 Å for Pd and 2.2 Å for Ca", "hse06_gap_eV": 4.43, "r2scan_rvv10_gap_without_spin_orbit_coupling_eV": 2.65, "spin_orbit_coupling_included": true, "bare_ionisation_energy_eV": 11.16, "bare_electron_affinity_eV": 6.73}, "film": {"formula": "SrO2", "space_group": "I4/mmm", "lattice_lengths_A": [3.532, 3.532, 6.64], "face": "(001)", "cells_in_the_ending": 1, "outer_planes_before_relaxing": "O, Sr at 0.7 Å, O at 1.5 Å", "on_the_relaxed_bare_face": "each element's outermost atom lies at a depth of 0.0 Å for O and 0.8 Å for Sr", "note": "The lattice lengths are the unstrained crystal's, and the bare levels the strained film's.", "hse06_gap_eV": 4.7, "r2scan_rvv10_gap_without_spin_orbit_coupling_eV": 3.46, "spin_orbit_coupling_included": true, "bare_ionisation_energy_eV": 5.97, "bare_electron_affinity_eV": 1.27}, "fit": "7 cells of SrO₂(001) on 2 of CaPdF₆(11-20), with [210] along [2-201], in 85.9 Å² and 254 atoms; the film is strained by +2.2% and −3.8% in the plane and +0.7% along its normal", "values": {"valence_offset_eV": 2.72, "conduction_offset_eV": 2.99, "work_of_separation_J_per_m2": 0.58, "shortest_distance_across_A": 2.4, "interface_dipole_eV": -2.47, "alignment": "staggered (type II), with the lower conduction edge in CaPdF₆ and the higher valence edge in SrO₂"}, "standard_errors": {}, "definitions": {"valence_offset_eV": "The film's valence edge less the substrate's.", "conduction_offset_eV": "The film's conduction edge less the substrate's.", "work_of_separation_J_per_m2": "The energy to part the interface into two relaxed slabs, with the film still strained.", "shortest_distance_across_A": "The shortest distance between an atom of the substrate and one of the film.", "interface_dipole_eV": "How far joining raises the film's levels against the substrate's, from where a common vacuum level puts them."}, "search": ["the learned potential PET-MAD, with D3's dispersion, relaxed 32 placings, and has a work of separation of 0.90 J/m² for this one", "CaPdF₆ ends, before relaxing and in one cell of its face, in F, F₂ at 0.8 Å, CaPd at 1.5 Å, F₃ at 2.4 Å (the cut goes through a plane of F₃, and leaves it partly filled, with F)", "SrO₂ ends, before relaxing and in one cell of its face, in O, Sr at 0.7 Å, O at 1.5 Å"], "other_endings": [], "bonding": "shortest distance across 2.40 Å (Sr–F, the film's atom first); contacts within 1.17 times their covalent radii and 0.7 Å of both atoms' shortest: Sr–F 9.3 per nm² at 2.40–2.76 Å", "structure": {"cell_A": [[1.219, 7.526, 0.0], [-11.409, 0.0, 0.0], [0.0, 0.0, 56.0]], "symbols": "F F F Ca Pd F F F F F F Ca Pd F F F F F F Ca Pd F F F F F F Ca Pd F F F F F F Ca Pd F F F F F F Ca Pd F F F F F F Ca Pd F F F F F F Ca Pd F F F F F F Ca Pd F F F F F F Ca Pd F F F F F F Ca Pd F F F F F F Ca Pd F F F F F F Ca Pd F F F F F F Ca Pd F F F F F F Ca Pd F F F F F F Ca Pd F F F O Sr O O Sr O O Sr O O Sr O O Sr O O Sr O O Sr O O Sr O O Sr O O Sr O O Sr O O Sr O O Sr O O Sr O O Sr O O Sr O O Sr O O Sr O O Sr O O Sr O O Sr O O Sr O O Sr O O Sr O O Sr O O Sr O O Sr O O Sr O O Sr O O Sr O O Sr O O Sr O O Sr O O Sr O O Sr O O Sr O O Sr O O Sr O O Sr O O Sr O O Sr O O Sr O", "substrate_atoms": 128, "positions_from_the_learned_potential_A": [[-3.7, 0.23, 7.59], [-2.76, 2.51, 8.73], [-1.13, 0.41, 8.32], [-2.2, 4.23, 9.98], [-2.77, 0.63, 9.15], [-4.45, 0.83, 10.12], [-1.56, 6.28, 9.64], [-0.11, 3.38, 10.17], [-1.81, 1.0, 10.81], [-4.33, 5.46, 10.96], [-3.37, 3.12, 11.51], [0.0, 0.17, 11.78], [-10.77, 3.89, 11.86], [-1.13, 4.61, 12.23], [-0.0, 2.31, 12.69], [-2.57, 6.89, 12.73], [-4.29, 4.46, 13.5], [-2.57, 1.7, 13.47], [0.04, 6.91, 13.59], [-2.24, 3.76, 14.28], [-2.85, 0.0, 14.28], [-4.53, 0.61, 14.97], [-1.94, 5.84, 15.14], [-0.31, 3.1, 15.27], [-1.93, 0.66, 15.83], [-4.79, 5.45, 15.96], [-3.42, 3.15, 16.12], [-0.0, 0.0, 16.81], [0.61, 3.76, 16.81], [-1.07, 4.38, 17.5], [0.3, 2.08, 17.67], [-2.55, 6.87, 17.8], [-4.18, 4.42, 18.35], [-2.54, 1.68, 18.48], [0.04, 6.91, 18.65], [-2.24, 3.76, 19.34], [-2.85, 0.0, 19.34], [-4.53, 0.61, 20.03], [-1.94, 5.84, 20.2], [-0.31, 3.1, 20.33], [-1.93, 0.66, 20.88], [-4.79, 5.45, 21.01], [-3.42, 3.15, 21.18], [-0.0, 0.0, 21.87], [0.61, 3.76, 21.87], [-1.07, 4.37, 22.6], [0.28, 2.07, 22.74], [-2.43, 6.68, 22.6], [-4.16, 4.37, 23.47], [-2.33, 1.29, 23.46], [0.13, 6.61, 23.95], [-2.26, 3.4, 24.17], [-1.72, 7.21, 24.28], [-4.73, 0.33, 24.54], [-2.4, 5.58, 25.18], [-0.58, 2.54, 25.51], [-2.21, 0.17, 26.03], [-5.11, 4.58, 27.06], [-3.57, 2.75, 25.86], [-4.52, 6.43, 25.96], [-5.09, 2.63, 27.03], [-1.09, 3.21, 28.01], [-10.7, 1.13, 27.51], [-3.93, 2.58, 28.54], [-9.4, 0.23, 7.59], [-8.46, 2.51, 8.73], [-6.83, 0.41, 8.32], [-7.9, 4.23, 9.98], [-8.48, 0.63, 9.15], [-10.16, 0.83, 10.12], [-7.26, 6.28, 9.64], [-5.82, 3.38, 10.17], [-7.52, 1.0, 10.81], [-10.03, 5.46, 10.96], [-9.08, 3.12, 11.51], [-5.7, 0.17, 11.78], [-5.07, 3.89, 11.86], [-6.84, 4.61, 12.23], [-5.7, 2.31, 12.69], [-8.28, 6.89, 12.73], [-9.99, 4.46, 13.5], [-8.28, 1.7, 13.47], [-5.66, 6.91, 13.59], [-7.95, 3.76, 14.28], [-8.56, 0.0, 14.28], [-10.23, 0.61, 14.97], [-7.65, 5.84, 15.14], [-6.01, 3.1, 15.27], [-7.64, 0.66, 15.83], [-10.49, 5.45, 15.96], [-9.12, 3.15, 16.12], [-5.7, 0.0, 16.81], [-5.09, 3.76, 16.81], [-6.77, 4.38, 17.5], [-5.4, 2.08, 17.67], [-8.26, 6.87, 17.8], [-9.88, 4.42, 18.35], [-8.25, 1.68, 18.48], [-5.66, 6.91, 18.65], [-7.95, 3.76, 19.34], [-8.56, 0.0, 19.34], [-10.23, 0.61, 20.03], [-7.65, 5.84, 20.2], [-6.01, 3.1, 20.33], [-7.64, 0.66, 20.88], [-10.49, 5.45, 21.01], [-9.12, 3.15, 21.18], [-5.7, 0.0, 21.87], [-5.09, 3.76, 21.87], [-6.8, 4.33, 22.58], [-5.38, 2.07, 22.73], [-8.19, 6.8, 22.76], [-9.87, 4.36, 23.47], [-7.8, 1.23, 23.62], [-5.72, 6.33, 24.02], [-7.98, 3.44, 24.21], [-7.38, 7.23, 24.43], [-10.22, 0.66, 24.79], [-8.26, 5.7, 25.29], [-6.32, 2.71, 25.53], [-7.77, 0.03, 26.2], [0.36, 4.93, 26.53], [-9.22, 2.88, 26.03], [1.1, 6.94, 26.04], [-10.89, 3.06, 26.99], [-6.57, 2.52, 28.26], [-5.1, 0.68, 27.16], [-9.72, 3.58, 28.45], [-5.33, 2.32, 48.41], [-4.17, 4.47, 47.61], [-5.33, 2.32, 46.9], [-4.18, 4.48, 45.05], [-3.01, 6.63, 44.29], [-4.17, 4.48, 43.56], [-3.0, 6.63, 41.71], [-4.17, 4.48, 40.96], [-3.0, 6.63, 40.21], [-4.17, 4.48, 38.37], [-3.0, 6.63, 37.62], [-4.17, 4.48, 36.87], [-3.0, 6.63, 35.03], [-4.16, 4.47, 34.22], [-3.03, 6.65, 33.55], [-4.04, 4.39, 31.65], [-2.96, 6.59, 30.98], [-4.3, 4.66, 30.21], [-8.77, 1.25, 48.41], [-7.6, 3.4, 47.61], [-8.77, 1.25, 46.9], [-7.61, 3.41, 45.05], [-6.44, 5.56, 44.29], [-7.6, 3.4, 43.56], [-6.44, 5.55, 41.71], [-7.6, 3.4, 40.96], [-6.44, 5.55, 40.21], [-7.6, 3.4, 38.37], [-6.44, 5.55, 37.62], [-7.6, 3.4, 36.87], [-6.44, 5.55, 35.03], [-7.61, 3.38, 34.22], [-6.42, 5.56, 33.55], [-7.48, 3.47, 31.77], [-6.49, 5.67, 31.02], [-7.66, 3.41, 30.34], [-0.79, 0.17, 48.41], [0.37, 2.32, 47.61], [-0.79, 0.17, 46.9], [0.37, 2.33, 45.05], [-9.88, 4.48, 44.29], [0.38, 2.33, 43.56], [-9.87, 4.48, 41.71], [0.38, 2.33, 40.96], [-9.87, 4.48, 40.21], [0.38, 2.33, 38.37], [-9.87, 4.48, 37.62], [0.38, 2.33, 36.87], [-9.87, 4.48, 35.03], [0.37, 2.33, 34.2], [-9.87, 4.51, 33.54], [-0.0, 2.45, 31.65], [-9.9, 4.34, 30.94], [-10.8, 2.09, 30.38], [-3.01, 6.62, 48.41], [-3.06, 1.25, 47.61], [-3.01, 6.62, 46.9], [-3.07, 1.26, 45.05], [-1.9, 3.41, 44.29], [-3.06, 1.25, 43.56], [-1.89, 3.4, 41.71], [-3.06, 1.25, 40.96], [-1.89, 3.4, 40.21], [-3.06, 1.25, 38.37], [-1.89, 3.4, 37.62], [-3.06, 1.25, 36.87], [-1.89, 3.4, 35.03], [-3.06, 1.27, 34.21], [-1.89, 3.41, 33.54], [-3.08, 1.31, 31.67], [-1.99, 3.35, 30.31], [-2.92, 1.04, 30.25], [-6.44, 5.55, 48.41], [-6.5, 0.17, 47.61], [-6.44, 5.55, 46.9], [-6.5, 0.18, 45.05], [-5.34, 2.33, 44.29], [-6.49, 0.18, 43.56], [-5.33, 2.33, 41.71], [-6.49, 0.18, 40.96], [-5.33, 2.33, 40.21], [-6.49, 0.18, 38.37], [-5.33, 2.33, 37.62], [-6.49, 0.18, 36.87], [-5.33, 2.33, 35.03], [-6.52, 0.21, 34.19], [-5.32, 2.33, 33.54], [-6.33, 0.15, 31.62], [-5.36, 2.35, 30.75], [-6.6, 0.23, 30.17], [-9.87, 4.47, 48.41], [-8.71, 6.62, 47.61], [-9.87, 4.47, 46.9], [-8.72, 6.63, 45.05], [-8.77, 1.26, 44.29], [-8.71, 6.63, 43.56], [-8.76, 1.25, 41.71], [-8.71, 6.63, 40.96], [-8.76, 1.25, 40.21], [-8.71, 6.63, 38.37], [-8.76, 1.25, 37.62], [-8.71, 6.63, 36.87], [-8.76, 1.25, 35.03], [-8.69, 6.64, 34.22], [-8.8, 1.25, 33.54], [-8.77, 6.49, 31.62], [-8.65, 1.36, 29.13], [-8.64, 6.66, 30.15], [-1.9, 3.4, 48.41], [-0.74, 5.55, 47.61], [-1.9, 3.4, 46.9], [-0.74, 5.56, 45.05], [-0.79, 0.18, 44.29], [-0.73, 5.55, 43.56], [-0.79, 0.18, 41.71], [-0.73, 5.55, 40.96], [-0.79, 0.18, 40.21], [-0.73, 5.55, 38.37], [-0.79, 0.18, 37.62], [-0.73, 5.55, 36.87], [-0.79, 0.18, 35.03], [-0.75, 5.53, 34.23], [-0.8, 0.14, 33.55], [-0.78, 5.52, 31.64], [-0.7, 0.13, 31.03], [-0.66, 5.52, 30.17]], "relaxed_positions_A": [[-3.7, 0.23, 7.59], [-2.76, 2.51, 8.73], [-1.13, 0.41, 8.32], [-2.2, 4.23, 9.98], [-2.77, 0.63, 9.15], [-4.45, 0.83, 10.12], [-1.56, 6.28, 9.64], [-0.11, 3.38, 10.17], [-1.81, 1.0, 10.81], [-4.33, 5.46, 10.96], [-3.37, 3.12, 11.51], [0.0, 0.17, 11.78], [-10.77, 3.89, 11.86], [-1.13, 4.61, 12.23], [-0.0, 2.31, 12.69], [-2.57, 6.89, 12.73], [-4.29, 4.46, 13.5], [-2.57, 1.7, 13.47], [0.04, 6.91, 13.59], [-2.24, 3.76, 14.28], [-2.85, 0.0, 14.28], [-4.53, 0.61, 14.97], [-1.94, 5.84, 15.14], [-0.31, 3.1, 15.27], [-1.93, 0.66, 15.83], [-4.79, 5.45, 15.96], [-3.42, 3.15, 16.12], [0.0, 0.0, 16.81], [0.61, 3.76, 16.81], [-1.07, 4.38, 17.5], [0.3, 2.08, 17.67], [-2.55, 6.87, 17.8], [-4.18, 4.42, 18.35], [-2.54, 1.68, 18.48], [0.04, 6.91, 18.65], [-2.24, 3.76, 19.34], [-2.85, 0.0, 19.34], [-4.53, 0.61, 20.03], [-1.94, 5.84, 20.2], [-0.31, 3.1, 20.33], [-1.93, 0.66, 20.88], [-4.79, 5.45, 21.01], [-3.42, 3.15, 21.18], [0.0, 0.0, 21.87], [0.61, 3.76, 21.87], [-1.05, 4.36, 22.59], [0.32, 2.08, 22.73], [-2.43, 6.75, 22.5], [-4.11, 4.33, 23.42], [-2.42, 1.5, 23.4], [0.15, 6.81, 23.85], [-2.1, 3.46, 24.38], [-1.78, 7.32, 24.19], [-4.87, 0.35, 24.42], [-2.49, 5.61, 25.11], [-0.55, 2.32, 25.57], [-2.41, 0.29, 25.95], [-5.05, 4.62, 27.12], [-3.57, 2.8, 25.88], [-4.5, 6.44, 25.9], [-5.09, 2.67, 27.03], [-1.14, 3.37, 27.99], [-10.68, 0.7, 27.75], [-3.96, 2.49, 28.57], [-9.4, 0.23, 7.59], [-8.46, 2.51, 8.73], [-6.83, 0.41, 8.32], [-7.9, 4.23, 9.98], [-8.48, 0.63, 9.15], [-10.16, 0.83, 10.12], [-7.26, 6.28, 9.64], [-5.82, 3.38, 10.17], [-7.52, 1.0, 10.81], [-10.03, 5.46, 10.96], [-9.08, 3.12, 11.51], [-5.7, 0.17, 11.78], [-5.07, 3.89, 11.86], [-6.84, 4.61, 12.23], [-5.7, 2.31, 12.69], [-8.28, 6.89, 12.73], [-9.99, 4.46, 13.5], [-8.28, 1.7, 13.47], [-5.66, 6.91, 13.59], [-7.95, 3.76, 14.28], [-8.56, 0.0, 14.28], [-10.23, 0.61, 14.97], [-7.65, 5.84, 15.14], [-6.01, 3.1, 15.27], [-7.64, 0.66, 15.83], [-10.49, 5.45, 15.96], [-9.12, 3.15, 16.12], [-5.7, 0.0, 16.81], [-5.09, 3.76, 16.81], [-6.77, 4.38, 17.5], [-5.4, 2.08, 17.67], [-8.26, 6.87, 17.8], [-9.88, 4.42, 18.35], [-8.25, 1.68, 18.48], [-5.66, 6.91, 18.65], [-7.95, 3.76, 19.34], [-8.56, 0.0, 19.34], [-10.23, 0.61, 20.03], [-7.65, 5.84, 20.2], [-6.01, 3.1, 20.33], [-7.64, 0.66, 20.88], [-10.49, 5.45, 21.01], [-9.12, 3.15, 21.18], [-5.7, 0.0, 21.87], [-5.09, 3.76, 21.87], [-6.79, 4.28, 22.6], [-5.37, 2.08, 22.68], [-8.19, 6.82, 22.69], [-9.89, 4.37, 23.43], [-7.81, 1.3, 23.58], [-5.7, 6.34, 23.9], [-8.04, 3.44, 24.35], [-7.36, 7.22, 24.37], [-10.17, 0.63, 24.78], [-8.17, 5.63, 25.2], [-6.24, 2.85, 25.49], [-7.73, 0.02, 26.12], [0.31, 5.11, 26.26], [-9.16, 2.73, 26.16], [0.96, 7.14, 26.09], [-10.89, 3.08, 27.04], [-6.57, 2.58, 28.24], [-5.14, 0.73, 27.08], [-9.73, 3.73, 28.49], [-5.34, 2.33, 48.33], [-4.17, 4.48, 47.53], [-5.33, 2.33, 46.82], [-4.18, 4.5, 44.97], [-3.01, 6.64, 44.22], [-4.17, 4.49, 43.48], [-3.0, 6.64, 41.63], [-4.17, 4.49, 40.88], [-3.0, 6.64, 40.13], [-4.17, 4.49, 38.29], [-3.0, 6.64, 37.54], [-4.17, 4.49, 36.79], [-3.0, 6.64, 34.95], [-4.16, 4.48, 34.17], [-3.01, 6.65, 33.47], [-4.11, 4.46, 31.58], [-2.94, 6.62, 30.96], [-4.28, 4.68, 30.14], [-8.77, 1.26, 48.33], [-7.61, 3.41, 47.53], [-8.77, 1.26, 46.82], [-7.61, 3.42, 44.97], [-6.45, 5.57, 44.22], [-7.6, 3.42, 43.48], [-6.44, 5.57, 41.63], [-7.6, 3.42, 40.88], [-6.44, 5.57, 40.13], [-7.6, 3.42, 38.29], [-6.44, 5.57, 37.54], [-7.6, 3.42, 36.79], [-6.44, 5.57, 34.95], [-7.61, 3.4, 34.18], [-6.41, 5.58, 33.47], [-7.53, 3.52, 31.71], [-6.46, 5.72, 30.99], [-7.65, 3.47, 30.29], [-0.8, 0.18, 48.33], [0.37, 2.33, 47.53], [-0.79, 0.18, 46.82], [0.36, 2.35, 44.97], [-9.88, 4.49, 44.22], [0.37, 2.34, 43.48], [-9.87, 4.49, 41.63], [0.37, 2.34, 40.88], [-9.87, 4.49, 40.13], [0.37, 2.34, 38.29], [-9.87, 4.49, 37.54], [0.37, 2.34, 36.79], [-9.87, 4.49, 34.95], [0.37, 2.34, 34.16], [-9.86, 4.5, 33.47], [-0.01, 2.44, 31.61], [-9.92, 4.33, 30.91], [-10.87, 2.14, 30.3], [-3.01, 6.63, 48.33], [-3.06, 1.26, 47.53], [-3.01, 6.64, 46.82], [-3.07, 1.27, 44.97], [-1.9, 3.42, 44.22], [-3.06, 1.27, 43.48], [-1.9, 3.42, 41.63], [-3.06, 1.27, 40.88], [-1.9, 3.42, 40.13], [-3.06, 1.27, 38.29], [-1.9, 3.42, 37.54], [-3.06, 1.27, 36.79], [-1.9, 3.42, 34.95], [-3.05, 1.28, 34.16], [-1.89, 3.42, 33.47], [-3.1, 1.34, 31.58], [-1.99, 3.37, 30.24], [-2.87, 1.03, 30.18], [-6.44, 5.56, 48.33], [-6.5, 0.18, 47.53], [-6.44, 5.56, 46.82], [-6.5, 0.2, 44.97], [-5.34, 2.34, 44.22], [-6.49, 0.19, 43.48], [-5.33, 2.34, 41.63], [-6.49, 0.19, 40.88], [-5.33, 2.34, 40.13], [-6.49, 0.19, 38.29], [-5.33, 2.34, 37.54], [-6.49, 0.19, 36.79], [-5.33, 2.34, 34.95], [-6.51, 0.22, 34.16], [-5.32, 2.34, 33.46], [-6.33, 0.2, 31.55], [-5.4, 2.39, 30.73], [-6.58, 0.27, 30.1], [-9.88, 4.48, 48.33], [-8.71, 6.64, 47.53], [-9.88, 4.49, 46.82], [-8.72, 6.65, 44.97], [-8.77, 1.27, 44.22], [-8.71, 6.64, 43.48], [-8.77, 1.27, 41.63], [-8.71, 6.64, 40.88], [-8.76, 1.27, 40.13], [-8.71, 6.64, 38.29], [-8.76, 1.27, 37.54], [-8.71, 6.64, 36.79], [-8.77, 1.27, 34.95], [-8.69, 6.65, 34.2], [-8.78, 1.26, 33.46], [-8.74, 6.47, 31.62], [-8.71, 1.45, 28.91], [-8.64, 6.71, 30.2], [-1.9, 3.41, 48.33], [-0.74, 5.56, 47.53], [-1.9, 3.41, 46.82], [-0.74, 5.57, 44.97], [-0.8, 0.19, 44.22], [-0.73, 5.57, 43.48], [-0.79, 0.19, 41.63], [-0.73, 5.57, 40.88], [-0.79, 0.19, 40.13], [-0.73, 5.57, 38.29], [-0.79, 0.19, 37.54], [-0.73, 5.57, 36.79], [-0.79, 0.19, 34.95], [-0.74, 5.54, 34.18], [-0.79, 0.16, 33.47], [-0.77, 5.5, 31.6], [-0.66, 0.13, 30.96], [-0.68, 5.55, 30.13]], "largest_force_eV_per_A": 0.079}, "notes_on_the_results": {"warnings": ["Alone, the slab of CaPdF₆ has states deep in its gap, as a face that isn't fully reconstructed does. Its bare levels, the dipole and the work may therefore be far from a real surface's, and so may the line-up where the crystals hardly bond.", "The slab of SrO₂ carries a field, by which its levels are put 0.13 eV higher at the interface than in its middle. The values are less sure for that.", "The joined cell has next to no gap in r²SCAN, so the offsets depend on how the states there are filled.", "The joined cell has rearranged, moving an atom of F in CaPdF₆ by 1.9 Å and an atom of Sr in SrO₂ by 2.0 Å, and another search could end elsewhere.", "The crystals have begun to react or mix, and the values include that. These atoms have lost at least half of their shortest bonds to their own crystal, and are bonded to the other: 1 F of CaPdF₆ (from Pd to Sr) and 1 Sr of SrO₂ (from O to F)."]}, "run_times": ["structure search with the learned potential PET-MAD and D3 (254 atoms): 818 s on 16 vCPUs (AMD EPYC).", "r²SCAN+rVV10 potentials and edges of a bulk crystal in our DFT code, 2 runs (3 to 8 atoms): 7 to 11 s each on 16 vCPUs (Intel Xeon).", "HSE06 band edges of a bulk crystal in our DFT code, 2 runs (3 to 8 atoms): 8 to 24 s each on 16 vCPUs (AMD EPYC, Intel Xeon).", "r²SCAN+rVV10 relaxation of a slab in our DFT code, 3 runs (126 to 254 atoms): 117 to 1,181 s each on 16 vCPUs (AMD EPYC, Intel Xeon).", "r²SCAN+rVV10 single point of a slab in our DFT code, 3 runs (126 to 254 atoms): 94 to 1,548 s each on 16 vCPUs (AMD EPYC, Intel Xeon)."]}